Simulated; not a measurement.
{"formula": "Mg3Ir2Si", "space_group": "Fd-3m", "property": "orbital make-up of the electronic states", "method": {"name": "r²SCAN, with Löwdin's projections of the states", "program": "our DFT code", "known_error": "In our tests on 61 crystals, our DFT code and VASP agreed within 0.05 eV on a centre and 1 point on a share nine times in ten, but another choice of orbitals often changes a share by 10 to 60% of itself, and typically moves a centre by 0.1 eV, or by 0.3 for an early metal's d and 0.7 for a metal's p."}, "notes": ["Our DFT code projects the states on free atoms' orbitals, made orthogonal by Löwdin's method, and our own script averages over energy, so counts and shares are approximate.", "A shell's centre is the mean energy of the middle 80% of its filled states, over all its element's atoms, and its marks are the means around their 10% and 90% points. Its count includes its share of the bonds, so a formally empty shell has one too.", "Energies are from the Fermi level, and states are counted down to −12 eV, or −17 for Si 3p. A shell may have gaps between its marks, so its centre is a mean and needn't be a level. Weight in a distant band can pull a mark far out, and the centre too.", "Densities of states are of both spins, and are converged to about 5%, except beside narrow peaks and in dips. Those at the Fermi level are averaged over about 0.1 eV, so beside a steep edge they take in its tail.", "The rest of the states lies in shells that aren't named, such as most elements' outer s, or in no orbital, as between the atoms. Most metals' empty p shells aren't projected on, so their neighbours' counts and shares take in part of that weight.", "These states are calculated without spin–orbit coupling, which would split Ir 5d."], "structure": {"origin_choice": 2, "cell": {"a": 11.582}, "sites": [["Mg", "48f", 0.4254, 0.125, 0.125], ["Ir", "32e", 0.2117, 0.2117, 0.2117], ["Si", "16c", 0, 0, 0]], "relaxed_in": "r²SCAN", "starting_structure": "a guess, made by putting other elements into another crystal's structure, and relaxing or resizing it with learned potentials"}, "values": {"filled_shells": {"Ir 5d": {"electrons_per_atom": 8.4, "centre_eV": -3.04, "lower_mark_eV": -5.6, "upper_mark_eV": -1.3}, "Si 3p": {"electrons_per_atom": 3.1, "centre_eV": -4.98, "lower_mark_eV": -7.1, "upper_mark_eV": -1.4}}, "states_at_the_fermi_level_per_eV_per_atom": 0.28, "mean_states_per_eV_per_atom_in_ranges_from_the_fermi_level": {"−1.5 to 0 eV": 0.4, "−0.3 to 0 eV": 0.26, "0 to 0.3 eV": 0.38, "0 to 1.5 eV": 0.32}, "shares_at_the_fermi_level_percent": {"Ir 5d": 46, "Si 3p": 21, "the rest": 33}, "states_at_the_fermi_level_per_eV_per_atom_of_its_element": {"Ir 5d": 0.39, "Si 3p": 0.36}}, "ground_state": {"method": "r²SCAN", "program": "our DFT code", "energy_above_hull_meV_per_atom": 0, "magnetic_order": "none"}, "notes_on_the_results": {"notes": ["Within 1.5 eV of the Fermi level the density of states, per eV and atom and averaged over about 0.1 eV, is highest (0.76) at the lower end of that range. Within 1.5 eV of the Fermi level it is lowest (0.097) at the upper end of that range."]}, "run_times": {"this_property": ["Our DFT code, r²SCAN single point with density of states (24 atoms, 6×6×6 k-mesh, 10×10×10 k-mesh for the density of states): 36 s on 16 vCPUs (Intel Xeon)."]}}